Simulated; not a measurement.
{"material": "Pbam Ru₅Si₃(110) on Pnma SrH₂(100)", "family": "metals on semiconductors and insulators", "design": {"substrate": "SrH2", "film": "Ru5Si3", "fit": 1}, "method": "One abrupt interface between two stoichiometric slabs in vacuum, at 0 K, with the film strained to the substrate. Indices are on the axes of each space group's standard setting. Each crystal was relaxed beforehand in r²SCAN+rVV10 in VASP. The learned potential PET-MAD ranked its faces and endings, and with D3 chose the arrangement, and but for magnetic metals and some other magnets set the film's thinning and inner displacements and each slab's far face, which DFT holds as they are. r²SCAN+rVV10 in our DFT code (PAW, 480 eV, dipole correction) relaxed up to 6 Å on each side of the interface, and the same atoms of each slab alone, for up to three pairs of endings. The values are those of the pair with the highest work of separation less the cost of its two cuts, which is the potential's less what the bare slabs gain in DFT. Band edges are those of the unstrained bulk crystals in HSE06, plus any spin–orbit shift from r²SCAN in VASP, lined up by the atoms' potentials in each slab's middle, and followed to the interface along any field there.", "check_against_measurements": {"summary": "The barriers were compared with published measurements on 249 pairs, whatever face was measured and with a pair's two barriers related by its measured gap, and were 0.45 eV off for electrons and 0.53 for holes (root mean square), with the largest misses on wide gaps. Their differences between two substrates under one metal beat predicting none, though for electrons only narrowly without the gaps of over 5 eV, but those between two metals on one substrate didn't: they were 0.44 eV off against 0.38, though 70% of those measured at 0.2 eV or more had the right sign. The works were compared with those of 62 pairs, mostly from liquid drops on ceramics or glass and then raised by 28% (the median by which the solid metals' calculated surface energies exceed their liquids' measured surface tensions), and were 0.76 J/m² too high on average, most of all on nitrides, SiC and diamond, and their differences were worse than predicting none (1.04 against 0.54 J/m²). The dipole is unchecked. Where two metals' barriers were calculated to differ by 0.65 eV or more, the measured difference was typically a third of that, so a ranking of metals is the calculation's, and may not hold in real contacts. The 25 electron barriers that were calculated at 0.6 eV or less, with 1.5 eV or more for holes, were 0.5 eV too low on average. About a fifth of the library was added after this comparison: most of its magnets, ordered alloys and semimetals, every crystal of over 24 atoms, and those with Pr, Nd or a noble gas. Eleven electron barriers with those metals, seven of them Cr's, were then 0.77 eV off, or 0.43 without Cr on BN, which was 2.2 eV too low. Three more were stopped unfinished.", "properties": {"electron barrier": {"bar": "missed, with an error in a change of substrate of 0.63 eV, against a bar of 0.40 and 1.31 for predicting no change", "least_change_taken_as_resolved": "0.65 eV"}, "hole barrier": {"bar": "missed, with an error in a change of substrate of 0.80 eV, against a bar of 0.40 and 1.71 for predicting no change", "least_change_taken_as_resolved": "0.8 eV"}}, "failed": {"a barrier's change between two metals on one substrate": "an error of 0.44 eV, against a bar of 0.40 and 0.38 for predicting no change", "work of separation": "an error in a change of 1.04 J/m², against a bar of 0.45 and 0.54 for predicting no change"}}, "known_limit": "Against measurements of liquid metals on crystals with a gap, this method's works of separation did worse than predicting no change. They are those of ideal, clean faces, and can be many times the measured ones, above all on diamond, SiC and nitrides.", "warnings": ["Nothing tests how far the two crystals would react in time, or whether this interface could be grown. Other faces, endings or oxygen contents can give very different values."], "substrate": {"formula": "SrH2", "space_group": "Pnma", "lattice_lengths_A": [6.319, 3.831, 7.287], "face": "(100)", "cells_in_the_ending": 1, "outer_planes_before_relaxing": "H, H at 0.8 Å, Sr₂ at 1.4 Å, H at 2.1 Å", "on_the_relaxed_bare_face": "each element's outermost atom lies at a depth of 0.0 Å for H and 0.9 Å for Sr", "hse06_gap_eV": 4.21, "r2scan_rvv10_gap_without_spin_orbit_coupling_eV": 3.66, "spin_orbit_coupling_included": true, "bare_ionisation_energy_eV": 5.83, "bare_electron_affinity_eV": 1.62}, "film": {"formula": "Ru5Si3", "space_group": "Pbam", "lattice_lengths_A": [5.232, 9.775, 4.016], "face": "(110)", "cells_in_the_ending": 1, "outer_planes_before_relaxing": "Ru, Ru₂Si₂ at 0.5 Å, Ru at 1.1 Å, RuSi at 1.7 Å", "on_the_relaxed_bare_face": "each element's outermost atom lies at a depth of 0.0 Å for Ru and 0.5 Å for Si", "note": "The lattice lengths are the unstrained crystal's, and the bare levels the strained film's.", "bare_work_function_eV": 4.67}, "fit": "2 cells of Ru₅Si₃(110) on 3 of SrH₂(100), with [001] along [010], in 83.8 Å² and 204 atoms; the film is strained by −1.4% and −4.6% in the plane and +3.8% along its normal", "values": {"electron_barrier_eV": 1.49, "hole_barrier_eV": 2.72, "work_of_separation_J_per_m2": 2.27, "shortest_distance_across_A": 1.66, "interface_dipole_eV": 1.56}, "standard_errors": {"work_of_separation_J_per_m2": 0.09, "electron_barrier_eV": 0.14, "hole_barrier_eV": 0.14, "interface_dipole_eV": 0.08, "shortest_distance_across_A": 0.02}, "definitions": {"electron_barrier_eV": "The substrate's conduction edge less the Fermi level.", "hole_barrier_eV": "The Fermi level less the substrate's valence edge.", "work_of_separation_J_per_m2": "The energy to part the interface into two relaxed slabs, with the film still strained.", "shortest_distance_across_A": "The shortest distance between an atom of the substrate and one of the film.", "interface_dipole_eV": "How far joining raises the film's levels against the substrate's, from where a common vacuum level puts them.", "standard_errors": "Rough allowances for tied endings, a field in a slab, charge in r²SCAN's bands or a semimetal's gap on the k-mesh. They aren't statistical, and leave out the method's own error."}, "search": ["the learned potential PET-MAD, with D3's dispersion, relaxed 48 placings of 3 pairs of endings, and has a work of separation of 2.33 J/m² for this one", "SrH₂ ends, before relaxing and in one cell of its face, in H, H at 0.8 Å, Sr₂ at 1.4 Å, H at 2.1 Å", "Ru₅Si₃ ends, before relaxing and in one cell of its face, in Ru, Ru₂Si₂ at 0.5 Å, Ru at 1.1 Å, RuSi at 1.7 Å"], "other_endings": ["in the same DFT with Ru₅Si₃ ending in RuSi, Ru at 0.7 Å, Ru₂Si₂ at 1.2 Å, Ru at 1.8 Å, which ranks 0.04 J/m² behind: electron barrier 1.77 eV, hole barrier 2.44 eV, dipole +1.40 eV and work of separation 2.10 J/m², with a bare work function of 4.79 eV for Ru₅Si₃ and Ru–H nearest across (its joined cell's furthest atom, of H, moved 1.59 Å; less sure, for a rearranged joined cell)", "in the same DFT with Ru₅Si₃ ending in Ru₂, RuSi₂ at 0.4 Å, Ru at 0.6 Å, RuSi at 1.5 Å, which ranks 0.10 J/m² behind: electron barrier 1.52 eV, hole barrier 2.69 eV, dipole +1.62 eV and work of separation 1.95 J/m², with a bare work function of 4.76 eV for Ru₅Si₃ and Ru–H nearest across (its joined cell's furthest atom, of H, moved 0.81 Å)", "another pair of endings ties with the first, in this ranking or in the potential's alone, so its values could have come first"], "bonding": "shortest distance across 1.66 Å (Ru–H, the film's atom first); contacts within 1.17 times their covalent radii and 0.7 Å of both atoms' shortest: Ru–H 7.2 per nm² at 1.66–1.73 Å, Si–Sr 2.4 per nm² at 3.03–3.08 Å, Ru–Sr 3.6 per nm² at 3.14–3.70 Å", "structure": {"cell_A": [[3.831, 0.0, 0.0], [0.0, 21.86, 0.0], [0.0, 0.0, 46.08]], "symbols": "H H Sr Sr H H H H Sr Sr H H H H Sr Sr H H H H Sr Sr H H H H Sr Sr H H H H Sr Sr H H H H Sr Sr H H H H Sr Sr H H H H Sr Sr H H H H Sr Sr H H H H Sr Sr H H H H Sr Sr H H H H Sr Sr H H H H Sr Sr H H H H Sr Sr H H H H Sr Sr H H H H Sr Sr H H H H Sr Sr H H Ru Si Ru Ru Si Si Ru Ru Si Ru Ru Si Ru Ru Si Ru Ru Si Ru Ru Si Si Ru Ru Si Ru Ru Si Ru Ru Si Ru Ru Si Ru Ru Si Si Ru Ru Si Ru Ru Si Ru Ru Si Ru Ru Si Ru Ru Si Si Ru Ru Si Ru Ru Si Ru Ru Si Ru Ru Si Ru Ru Si Si Ru Ru Si Ru Ru Si Ru Ru Si Ru Ru Si Ru Ru Si Si Ru Ru Si Ru Ru Si Ru Ru Si Ru", "substrate_atoms": 108, "positions_from_the_learned_potential_A": [[2.88, 4.98, 6.71], [2.88, 0.63, 6.98], [0.97, 6.36, 7.58], [2.88, 2.85, 7.93], [0.96, 4.08, 8.52], [0.96, 1.27, 9.16], [2.88, 5.96, 9.55], [2.88, 3.11, 10.33], [0.96, 4.47, 10.9], [2.88, 0.79, 11.0], [0.96, 6.77, 11.64], [0.96, 2.35, 12.37], [2.87, 4.94, 12.71], [2.87, 0.52, 13.46], [0.96, 6.47, 14.05], [2.87, 2.82, 14.18], [0.96, 4.16, 14.78], [0.96, 1.3, 15.53], [2.87, 5.99, 15.86], [2.87, 3.13, 16.62], [0.96, 4.46, 17.21], [2.87, 0.82, 17.34], [0.96, 6.77, 17.93], [0.96, 2.35, 18.69], [2.87, 4.94, 19.02], [2.87, 0.48, 19.76], [0.95, 6.48, 20.34], [2.87, 2.8, 20.38], [0.96, 4.18, 20.89], [0.96, 1.29, 21.8], [2.87, 6.04, 22.23], [2.88, 3.22, 22.66], [0.96, 4.45, 23.28], [2.89, 1.03, 23.76], [0.96, 6.34, 24.66], [0.98, 2.39, 24.22], [2.88, 12.27, 6.71], [2.88, 7.91, 6.98], [0.97, 13.65, 7.58], [2.88, 10.14, 7.93], [0.96, 11.37, 8.52], [0.96, 8.55, 9.16], [2.88, 13.25, 9.55], [2.88, 10.4, 10.33], [0.96, 11.76, 10.9], [2.88, 8.08, 11.0], [0.96, 14.06, 11.64], [0.96, 9.63, 12.37], [2.87, 12.23, 12.71], [2.87, 7.8, 13.46], [0.96, 13.75, 14.05], [2.87, 10.11, 14.18], [0.96, 11.45, 14.78], [0.96, 8.58, 15.53], [2.87, 13.28, 15.86], [2.87, 10.41, 16.62], [0.96, 11.75, 17.21], [2.87, 8.11, 17.34], [0.96, 14.06, 17.93], [0.96, 9.63, 18.69], [2.87, 12.23, 19.02], [2.87, 7.82, 19.78], [0.96, 13.74, 20.36], [2.87, 10.1, 20.51], [0.96, 11.39, 21.08], [0.96, 8.44, 22.04], [2.88, 13.21, 22.13], [2.87, 10.31, 23.01], [0.95, 11.65, 23.52], [2.87, 7.99, 23.84], [0.97, 14.0, 24.09], [0.96, 9.12, 25.14], [2.88, 19.55, 6.71], [2.88, 15.2, 6.98], [0.97, 20.94, 7.58], [2.88, 17.42, 7.93], [0.96, 18.66, 8.52], [0.96, 15.84, 9.16], [2.88, 20.53, 9.55], [2.88, 17.68, 10.33], [0.96, 19.04, 10.9], [2.88, 15.36, 11.0], [0.96, 21.34, 11.64], [0.96, 16.92, 12.37], [2.87, 19.51, 12.71], [2.87, 15.09, 13.46], [0.96, 21.04, 14.05], [2.87, 17.4, 14.18], [0.96, 18.73, 14.78], [0.96, 15.87, 15.53], [2.87, 20.56, 15.86], [2.87, 17.7, 16.62], [0.96, 19.04, 17.21], [2.87, 15.39, 17.34], [0.96, 21.34, 17.93], [0.96, 16.92, 18.69], [2.87, 19.51, 19.02], [2.87, 15.1, 19.82], [0.96, 21.07, 20.4], [2.87, 17.44, 20.52], [0.96, 18.81, 21.18], [0.96, 15.9, 21.8], [2.89, 20.66, 22.47], [2.88, 17.85, 22.95], [0.97, 19.12, 23.71], [2.88, 15.48, 23.57], [0.97, 21.56, 24.71], [0.96, 16.79, 24.66], [2.88, 5.64, 39.37], [2.89, 8.03, 39.02], [0.97, 14.96, 38.48], [2.88, 13.18, 38.36], [0.97, 6.37, 38.15], [0.97, 11.77, 38.28], [2.88, 10.44, 37.88], [0.97, 8.71, 37.78], [2.89, 15.22, 37.03], [2.88, 6.84, 36.84], [0.97, 13.35, 36.41], [2.88, 9.12, 35.81], [0.97, 10.61, 35.82], [0.97, 16.05, 35.8], [2.88, 12.1, 35.77], [0.97, 7.82, 35.24], [2.88, 14.33, 34.76], [2.89, 6.0, 34.53], [0.97, 12.55, 33.8], [2.88, 10.72, 33.74], [0.97, 14.84, 33.45], [0.97, 9.37, 33.45], [2.88, 8.03, 33.16], [0.97, 6.2, 33.11], [2.89, 12.7, 32.3], [2.88, 15.33, 32.14], [0.97, 10.92, 31.64], [2.89, 6.64, 31.18], [0.97, 8.15, 31.06], [0.97, 13.61, 31.08], [2.88, 9.65, 30.99], [0.97, 16.3, 30.51], [2.88, 11.91, 29.98], [2.88, 14.5, 29.86], [0.97, 10.07, 29.11], [2.88, 8.22, 28.95], [0.97, 12.42, 28.77], [0.97, 6.9, 28.63], [2.88, 16.52, 28.46], [0.97, 14.7, 28.36], [2.88, 10.21, 27.59], [2.89, 12.82, 27.3], [0.97, 8.64, 26.79], [2.88, 15.07, 26.56], [0.97, 5.79, 26.28], [0.97, 11.32, 26.62], [2.89, 7.2, 26.74], [0.97, 13.81, 25.79], [2.88, 16.57, 39.37], [2.89, 18.96, 39.02], [0.97, 4.03, 38.48], [2.88, 2.25, 38.36], [0.97, 17.3, 38.15], [0.97, 0.84, 38.28], [2.88, 21.37, 37.88], [0.97, 19.64, 37.78], [2.89, 4.29, 37.03], [2.88, 17.77, 36.84], [0.97, 2.42, 36.41], [2.88, 20.05, 35.81], [0.97, 21.54, 35.82], [0.97, 5.12, 35.8], [2.88, 1.17, 35.77], [0.97, 18.75, 35.24], [2.88, 3.4, 34.76], [2.89, 16.93, 34.53], [0.97, 1.62, 33.8], [2.88, 21.65, 33.74], [0.97, 3.91, 33.45], [0.97, 20.3, 33.45], [2.88, 18.96, 33.16], [0.97, 17.13, 33.11], [2.89, 1.77, 32.3], [2.88, 4.4, 32.14], [0.97, 21.85, 31.64], [2.88, 17.57, 31.17], [0.97, 19.08, 31.06], [0.97, 2.68, 31.07], [2.88, 20.59, 30.96], [0.97, 5.38, 30.48], [2.88, 0.97, 29.98], [2.88, 3.54, 29.86], [0.97, 21.04, 29.04], [2.88, 19.22, 28.93], [0.97, 1.48, 28.71], [0.97, 17.87, 28.75], [2.88, 5.5, 28.41], [0.97, 3.75, 28.34], [2.89, 21.15, 27.47], [2.88, 1.85, 27.28], [0.97, 19.44, 26.9], [2.88, 4.15, 26.38], [0.97, 16.65, 26.34], [0.97, 0.17, 26.38], [2.89, 18.09, 26.54], [0.97, 2.79, 25.84]], "relaxed_positions_A": [[2.88, 4.98, 6.71], [2.88, 0.63, 6.98], [0.97, 6.36, 7.58], [2.88, 2.85, 7.93], [0.96, 4.08, 8.52], [0.96, 1.27, 9.16], [2.88, 5.96, 9.55], [2.88, 3.11, 10.33], [0.96, 4.47, 10.9], [2.88, 0.79, 11.0], [0.96, 6.77, 11.64], [0.96, 2.35, 12.37], [2.87, 4.94, 12.71], [2.87, 0.52, 13.46], [0.96, 6.47, 14.05], [2.87, 2.82, 14.18], [0.96, 4.16, 14.78], [0.96, 1.3, 15.53], [2.87, 5.99, 15.86], [2.87, 3.13, 16.62], [0.96, 4.46, 17.21], [2.87, 0.82, 17.34], [0.96, 6.77, 17.93], [0.96, 2.35, 18.69], [2.87, 4.94, 19.02], [2.87, 0.48, 19.75], [0.96, 6.49, 20.34], [2.87, 2.8, 20.39], [0.96, 4.18, 20.86], [0.96, 1.31, 21.81], [2.88, 6.04, 22.2], [2.88, 3.19, 22.67], [0.96, 4.44, 23.27], [2.88, 1.02, 23.76], [0.96, 6.34, 24.66], [0.96, 2.35, 24.23], [2.88, 12.27, 6.71], [2.88, 7.91, 6.98], [0.97, 13.65, 7.58], [2.88, 10.14, 7.93], [0.96, 11.37, 8.52], [0.96, 8.55, 9.16], [2.88, 13.25, 9.55], [2.88, 10.4, 10.33], [0.96, 11.76, 10.9], [2.88, 8.08, 11.0], [0.96, 14.06, 11.64], [0.96, 9.63, 12.37], [2.87, 12.23, 12.71], [2.87, 7.8, 13.46], [0.96, 13.75, 14.05], [2.87, 10.11, 14.18], [0.96, 11.45, 14.78], [0.96, 8.58, 15.53], [2.87, 13.28, 15.86], [2.87, 10.41, 16.62], [0.96, 11.75, 17.21], [2.87, 8.11, 17.34], [0.96, 14.06, 17.93], [0.96, 9.63, 18.69], [2.87, 12.23, 19.02], [2.87, 7.82, 19.77], [0.96, 13.74, 20.36], [2.87, 10.1, 20.52], [0.96, 11.4, 21.05], [0.96, 8.48, 22.02], [2.88, 13.2, 22.13], [2.87, 10.28, 22.98], [0.95, 11.61, 23.49], [2.88, 8.0, 23.83], [0.96, 13.98, 24.08], [0.96, 9.13, 25.1], [2.88, 19.55, 6.71], [2.88, 15.2, 6.98], [0.97, 20.94, 7.58], [2.88, 17.42, 7.93], [0.96, 18.66, 8.52], [0.96, 15.84, 9.16], [2.88, 20.53, 9.55], [2.88, 17.68, 10.33], [0.96, 19.04, 10.9], [2.88, 15.36, 11.0], [0.96, 21.34, 11.64], [0.96, 16.92, 12.37], [2.87, 19.51, 12.71], [2.87, 15.09, 13.46], [0.96, 21.04, 14.05], [2.87, 17.4, 14.18], [0.96, 18.73, 14.78], [0.96, 15.87, 15.53], [2.87, 20.56, 15.86], [2.87, 17.7, 16.62], [0.96, 19.04, 17.21], [2.87, 15.39, 17.34], [0.96, 21.34, 17.93], [0.96, 16.92, 18.69], [2.87, 19.51, 19.02], [2.88, 15.11, 19.79], [0.96, 21.06, 20.4], [2.88, 17.43, 20.52], [0.96, 18.79, 21.17], [0.96, 15.88, 21.8], [2.88, 20.64, 22.44], [2.88, 17.82, 22.95], [0.96, 19.11, 23.7], [2.88, 15.46, 23.57], [0.97, 21.57, 24.74], [0.97, 16.75, 24.66], [2.88, 5.67, 39.43], [2.89, 8.06, 39.08], [0.97, 14.99, 38.54], [2.88, 13.21, 38.42], [0.97, 6.4, 38.21], [0.97, 11.79, 38.34], [2.88, 10.47, 37.94], [0.97, 8.74, 37.84], [2.89, 15.25, 37.09], [2.88, 6.87, 36.91], [0.97, 13.38, 36.47], [2.88, 9.15, 35.87], [0.97, 10.64, 35.88], [0.97, 16.08, 35.86], [2.88, 12.12, 35.83], [0.97, 7.85, 35.3], [2.88, 14.36, 34.82], [2.89, 6.03, 34.6], [0.97, 12.58, 33.86], [2.88, 10.74, 33.8], [0.97, 14.87, 33.51], [0.97, 9.4, 33.51], [2.88, 8.06, 33.23], [0.97, 6.23, 33.17], [2.88, 12.73, 32.36], [2.88, 15.36, 32.2], [0.97, 10.95, 31.7], [2.88, 6.67, 31.26], [0.97, 8.16, 31.11], [0.97, 13.64, 31.13], [2.88, 9.67, 31.02], [0.97, 16.32, 30.55], [2.88, 11.93, 30.05], [2.88, 14.55, 29.94], [0.97, 10.08, 29.14], [2.88, 8.22, 29.0], [0.97, 12.43, 28.85], [0.97, 6.9, 28.63], [2.88, 16.52, 28.49], [0.97, 14.69, 28.41], [2.88, 10.22, 27.63], [2.88, 12.77, 27.37], [0.97, 8.68, 26.76], [2.88, 15.03, 26.61], [0.97, 5.81, 26.31], [0.97, 11.36, 26.62], [2.88, 7.23, 26.76], [0.97, 13.78, 25.76], [2.88, 16.6, 39.43], [2.89, 18.98, 39.08], [0.97, 4.06, 38.54], [2.88, 2.28, 38.42], [0.97, 17.33, 38.21], [0.97, 0.86, 38.34], [2.88, 21.4, 37.94], [0.97, 19.67, 37.84], [2.89, 4.32, 37.09], [2.88, 17.8, 36.91], [0.97, 2.45, 36.47], [2.88, 20.08, 35.87], [0.97, 21.57, 35.88], [0.97, 5.15, 35.86], [2.88, 1.19, 35.83], [0.97, 18.78, 35.3], [2.88, 3.43, 34.82], [2.89, 16.96, 34.6], [0.97, 1.65, 33.86], [2.88, 21.67, 33.8], [0.97, 3.94, 33.51], [0.97, 20.33, 33.51], [2.88, 18.99, 33.23], [0.97, 17.16, 33.17], [2.88, 1.8, 32.36], [2.88, 4.43, 32.2], [0.97, 21.88, 31.7], [2.88, 17.6, 31.26], [0.97, 19.09, 31.09], [0.97, 2.71, 31.12], [2.88, 20.61, 30.92], [0.97, 5.41, 30.52], [2.88, 1.01, 30.06], [2.88, 3.59, 29.92], [0.97, 21.07, 29.06], [2.88, 19.22, 28.92], [0.97, 1.5, 28.79], [0.97, 17.87, 28.76], [2.88, 5.52, 28.44], [0.97, 3.75, 28.37], [2.88, 21.19, 27.51], [2.88, 1.85, 27.37], [0.97, 19.45, 26.9], [2.88, 4.13, 26.41], [0.97, 16.63, 26.35], [0.97, 0.2, 26.4], [2.88, 18.07, 26.55], [0.97, 2.8, 25.83]], "largest_force_eV_per_A": 0.043}, "run_times": ["structure search with the learned potential PET-MAD and D3 (204 atoms): 661 s on 16 vCPUs (AMD EPYC).", "r²SCAN+rVV10 potentials and edges of a bulk crystal in our DFT code (12 atoms): 6 s on 16 vCPUs (Intel Xeon).", "HSE06 band edges of a bulk crystal in our DFT code (12 atoms): 5 s on 16 vCPUs (AMD EPYC).", "r²SCAN+rVV10 relaxation of a slab in our DFT code, 7 runs (96 to 204 atoms): 62 to 1,379 s each on 16 vCPUs (AMD EPYC, Intel Xeon).", "r²SCAN+rVV10 single point of a slab in our DFT code, 3 runs (204 atoms): 187 to 258 s each on 60 vCPUs (AMD EPYC, Intel Xeon).", "r²SCAN+rVV10 single point of a slab in our DFT code, 4 runs (96 to 108 atoms): 74 to 157 s each on 16 vCPUs (AMD EPYC, Intel Xeon)."]}